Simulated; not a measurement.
{"formula": "Li5GeP3", "space_group": "P2_1/c", "property": "orbital make-up of the electronic states", "method": {"name": "r²SCAN, with Löwdin's projections of the states", "program": "our DFT code", "known_error": "In our tests on 61 crystals, our DFT code and VASP agreed within 0.05 eV on a centre and 1 point on a share nine times in ten, but another choice of orbitals often changes a share by 10 to 60% of itself, and typically moves a centre by 0.1 eV, or by 0.3 for an early metal's d and 0.7 for a metal's p."}, "notes": ["Our DFT code projects the states on free atoms' orbitals, made orthogonal by Löwdin's method, and our own script averages over energy, so counts and shares are approximate.", "A shell's centre is the mean energy of the middle 80% of its filled states, over all its element's atoms, and its marks are the means around their 10% and 90% points. Its count includes its share of the bonds, so a formally empty shell has one too.", "Energies are from the valence-band top, and states are counted down to −17 eV. A shell may have gaps between its marks, so its centre is a mean and needn't be a level. Weight in a distant band can pull a mark far out, and the centre too.", "The shares of the highest filled and the lowest empty state are means over any states that are degenerate with them. Those within 0.3 eV can differ, since a flatter band nearby can outweigh that state.", "The rest of the states lies in shells that aren't named, such as most elements' outer s, or in no orbital, as between the atoms. Most metals' empty p shells aren't projected on, so their neighbours' counts and shares take in part of that weight.", "The remaining notes are on the crystal's structure and ground state.", "The gap in r²SCAN is typically 20 to 30% too narrow, by our tests."], "values": {"filled_shells": {"Ge 4s": {"electrons_per_atom": 1.2, "centre_eV": -9.73, "lower_mark_eV": -12.9, "upper_mark_eV": -5.8}, "Ge 4p": {"electrons_per_atom": 2.5, "centre_eV": null, "lower_mark_eV": null, "upper_mark_eV": -2.2}, "P 3p": {"electrons_per_atom": 4.4, "centre_eV": -2.1, "lower_mark_eV": -4.9, "upper_mark_eV": -0.6}}, "shares_within_0.3_eV_of_the_valence_band_top_percent": {"P 3p": 95, "Ge 4p": 1, "the rest": 4}, "shares_within_0.3_eV_of_the_conduction_band_bottom_percent": {"P 3p": 42, "Ge 4s": 23, "Ge 4p": 8, "the rest": 27}, "shares_of_the_highest_filled_state_percent": {"P 3p": 97, "the rest": 3}, "shares_of_the_lowest_empty_state_percent": {"P 3p": 41, "Ge 4s": 24, "Ge 4p": 6, "the rest": 29}}, "structure": {"cell": {"a": 7.312, "b": 6.67, "c": 13.767, "beta": 121.37}, "sites": [["Li", "4e", 0.0072, 0.1618, 0.0817], ["Li", "4e", 0.1109, 0.5157, 0.2654], ["Li", "4e", 0.244, 0.5453, 0.0924], ["Li", "4e", 0.3102, 0.6147, 0.7447], ["Li", "4e", 0.4125, 0.0758, 0.1034], ["Ge", "4e", 0.3372, 0.1561, 0.4083], ["P", "4e", 0.0493, 0.2176, 0.9137], ["P", "4e", 0.3246, 0.7005, 0.9253], ["P", "4e", 0.3631, 0.2326, 0.7572]], "relaxed_in": "r²SCAN", "starting_structure": "a guess, made by putting other elements into another crystal's structure, and relaxing or resizing it with learned potentials"}, "ground_state": {"method": "r²SCAN", "program": "our DFT code", "energy_above_hull_meV_per_atom": 19, "magnetic_order": "none"}, "notes_on_the_results": {"notes": ["Part of Ge 4p lies far down, among the s bands, which pull its lower mark down to −10.2 eV, and can pull its centre too, which comes out at −5.37 eV, so neither is given as a value.", "The remaining notes are on the crystal's structure and ground state.", "The crystal lies 19 meV per atom above another structure of this formula, one from our own calculations in space group C2/m."]}, "run_times": {"this_property": ["Our DFT code, r²SCAN single point with density of states (36 atoms, 48 k-points, 360-point k-mesh for the density of states): 85 s on 16 vCPUs (Intel Xeon)."]}}